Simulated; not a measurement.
{"material": "Im-3m Nb(111) on P6₃mc PbI₂(0001) [4H polytype]", "family": "metals on semiconductors and insulators", "design": {"substrate": "PbI2", "film": "Nb", "fit": 1}, "method": "One abrupt interface between two stoichiometric slabs in vacuum, at 0 K, with the film strained to the substrate. Indices are on the axes of each space group's standard setting. Each crystal was relaxed beforehand in r²SCAN+rVV10 in VASP. The learned potential PET-MAD ranked its faces and endings, and with D3 chose the arrangement, and but for magnetic metals and some other magnets set the film's thinning and inner displacements and each slab's far face, which DFT holds as they are. r²SCAN+rVV10 in our DFT code (PAW, 480 eV, dipole correction) relaxed up to 6 Å on each side of the interface, and the same atoms of each slab alone, for up to three pairs of endings. The values are those of the pair with the highest work of separation less the cost of its two cuts, which is the potential's less what the bare slabs gain in DFT. Band edges are those of the unstrained bulk crystals in HSE06, plus any spin–orbit shift, lined up by the atoms' potentials in each slab's middle, and followed to the interface along any field there. The spin–orbit shifts of PbI₂ are HSE06's own, on that build. They're how far the whole zone's edges move, against the mean potential, when the coupling is turned on.", "check_against_measurements": {"summary": "The barriers were compared with published measurements on 249 pairs, whatever face was measured and with a pair's two barriers related by its measured gap, and were 0.45 eV off for electrons and 0.53 for holes (root mean square), with the largest misses on wide gaps. Their differences between two substrates under one metal beat predicting none, though for electrons only narrowly without the gaps of over 5 eV, but those between two metals on one substrate didn't: they were 0.44 eV off against 0.38, though 70% of those measured at 0.2 eV or more had the right sign. The works were compared with those of 62 pairs, mostly from liquid drops on ceramics or glass and then raised by 28% (the median by which the solid metals' calculated surface energies exceed their liquids' measured surface tensions), and were 0.76 J/m² too high on average, most of all on nitrides, SiC and diamond, and their differences were worse than predicting none (1.04 against 0.54 J/m²). The dipole is unchecked. Where two metals' barriers were calculated to differ by 0.65 eV or more, the measured difference was typically a third of that, so a ranking of metals is the calculation's, and may not hold in real contacts. The 25 electron barriers that were calculated at 0.6 eV or less, with 1.5 eV or more for holes, were 0.5 eV too low on average. About a fifth of the library was added after this comparison: most of its magnets, ordered alloys and semimetals, every crystal of over 24 atoms, and those with Pr, Nd or a noble gas. Eleven electron barriers with those metals, seven of them Cr's, were then 0.77 eV off, or 0.43 without Cr on BN, which was 2.2 eV too low. Three more were stopped unfinished.", "properties": {"electron barrier": {"bar": "missed, with an error in a change of substrate of 0.63 eV, against a bar of 0.40 and 1.31 for predicting no change", "least_change_taken_as_resolved": "0.65 eV"}, "hole barrier": {"bar": "missed, with an error in a change of substrate of 0.80 eV, against a bar of 0.40 and 1.71 for predicting no change", "least_change_taken_as_resolved": "0.8 eV"}}, "failed": {"a barrier's change between two metals on one substrate": "an error of 0.44 eV, against a bar of 0.40 and 0.38 for predicting no change", "work of separation": "an error in a change of 1.04 J/m², against a bar of 0.45 and 0.54 for predicting no change"}}, "known_limit": "Against measurements of liquid metals on crystals with a gap, this method's works of separation did worse than predicting no change. They are those of ideal, clean faces, and can be many times the measured ones, above all on diamond, SiC and nitrides.", "warnings": ["Nothing tests how far the two crystals would react in time, or whether this interface could be grown. Other faces, endings or oxygen contents can give very different values."], "caution": "Some of these results are doubtful; see the notes after them.", "substrate": {"formula": "PbI2", "space_group": "P6_3mc", "lattice_lengths_A": [4.57, 4.57, 14.122], "face": "(0001)", "cells_in_the_ending": 1, "outer_planes_before_relaxing": "I, Pb at 1.9 Å", "on_the_relaxed_bare_face": "each element's outermost atom lies at a depth of 0.0 Å for I and 1.9 Å for Pb", "hse06_gap_eV": 2.05, "r2scan_rvv10_gap_without_spin_orbit_coupling_eV": 2.59, "spin_orbit_coupling_included": true, "bare_ionisation_energy_eV": 6.45, "bare_electron_affinity_eV": 4.4}, "film": {"formula": "Nb", "space_group": "Im-3m", "lattice_lengths_A": [3.294, 3.294, 3.294], "face": "(111)", "cells_in_the_ending": 1, "outer_planes_before_relaxing": "Nb, Nb at 1.0 Å, Nb at 1.9 Å, Nb at 2.9 Å", "note": "The lattice lengths are the unstrained crystal's, and the bare levels the strained film's.", "bare_work_function_eV": 3.82}, "fit": "1 cell of Nb(111) on 1 of PbI₂(0001), with [01-1] along [11-20], in 18.1 Å² and 25 atoms; the film is strained by −1.9% and −1.9% in the plane and +3.5% along its normal", "values": {"electron_barrier_eV": null, "hole_barrier_eV": null, "work_of_separation_J_per_m2": 0.76, "shortest_distance_across_A": 2.87, "interface_dipole_eV": null}, "standard_errors": {"electron_barrier_eV": null, "hole_barrier_eV": null, "interface_dipole_eV": null}, "definitions": {"electron_barrier_eV": "The substrate's conduction edge less the Fermi level.", "hole_barrier_eV": "The Fermi level less the substrate's valence edge.", "work_of_separation_J_per_m2": "The energy to part the interface into two relaxed slabs, with the film still strained.", "shortest_distance_across_A": "The shortest distance between an atom of the substrate and one of the film.", "interface_dipole_eV": "How far joining raises the film's levels against the substrate's, from where a common vacuum level puts them.", "standard_errors": "Rough allowances for tied endings, a field in a slab, charge in r²SCAN's bands or a semimetal's gap on the k-mesh. They aren't statistical, and leave out the method's own error."}, "search": ["the learned potential PET-MAD, with D3's dispersion, relaxed 32 placings, and has a work of separation of 0.95 J/m² for this one", "PbI₂ ends, before relaxing and in one cell of its face, in I, Pb at 1.9 Å", "this PbI₂ is the 4H polytype, with four planes of anions to a repeat"], "other_endings": [], "bonding": "shortest distance across 2.87 Å (Nb–I, the film's atom first); contacts within 1.17 times their covalent radii and 0.7 Å of both atoms' shortest: Nb–I 22.1 per nm² at 2.87–3.42 Å", "structure": {"cell_A": [[4.57, 0.0, 0.0], [-2.285, 3.957, 0.0], [0.0, 0.0, 51.2]], "symbols": "I Pb I I Pb I I Pb I I Pb I Nb Nb Nb Nb Nb Nb Nb Nb Nb Nb Nb Nb Nb", "substrate_atoms": 12, "positions_from_the_learned_potential_A": [[-0.0, 2.63, 6.53], [2.28, 1.31, 8.42], [2.28, 3.95, 10.3], [2.28, 1.32, 13.63], [-0.0, 2.64, 15.51], [0.0, 0.0, 17.39], [-0.0, 2.64, 20.69], [2.28, 1.32, 22.57], [0.0, 0.0, 24.45], [2.3, 1.3, 27.61], [0.02, 2.62, 29.39], [-2.27, 3.94, 31.41], [-0.14, 2.51, 44.67], [2.15, 1.2, 43.93], [2.15, 3.84, 43.09], [-0.14, 2.51, 42.0], [2.15, 1.19, 41.06], [2.15, 3.83, 40.06], [-0.14, 2.52, 39.1], [2.15, 1.2, 38.13], [2.14, 3.84, 37.14], [-0.14, 2.52, 36.13], [2.15, 1.2, 35.11], [2.14, 3.83, 34.25], [-0.14, 2.51, 33.39]], "relaxed_positions_A": [[-0.0, 2.63, 6.53], [2.28, 1.31, 8.42], [2.28, 3.95, 10.3], [2.28, 1.32, 13.63], [0.0, 2.64, 15.51], [0.0, 0.0, 17.39], [0.0, 2.64, 20.69], [2.28, 1.32, 22.57], [0.0, 0.0, 24.45], [2.29, 1.28, 27.59], [0.01, 2.61, 29.44], [-2.29, 3.91, 31.45], [-0.19, 2.55, 44.7], [2.1, 1.24, 43.97], [2.1, 3.88, 43.13], [-0.18, 2.55, 42.04], [2.1, 1.23, 41.09], [2.1, 3.87, 40.1], [-0.18, 2.56, 39.14], [2.14, 1.22, 38.17], [2.15, 3.85, 37.17], [-0.13, 2.52, 36.17], [2.18, 1.2, 35.16], [2.15, 3.84, 34.32], [-0.11, 2.52, 33.46]], "largest_force_eV_per_A": 0.016}, "notes_on_the_results": {"warnings": ["The comparison with measurements had no search of the whole zone, and took every spin–orbit shift from r²SCAN, so it doesn't test how the edges of PbI₂ are found here."], "why_null": "Values of electron_barrier_eV, hole_barrier_eV and interface_dipole_eV that aren't known to be sound are left out."}, "run_times": ["structure search with the learned potential PET-MAD and D3 (25 atoms): 86 s on 16 vCPUs (AMD EPYC).", "r²SCAN+rVV10 potentials and edges of a bulk crystal in our DFT code (6 atoms): 5 s on 16 vCPUs (AMD EPYC).", "HSE06 band edges of a bulk crystal in our DFT code (6 atoms): 16 s on 16 vCPUs (AMD EPYC).", "r²SCAN+rVV10 relaxation of a slab in our DFT code, 3 runs (12 to 25 atoms): 20 to 67 s each on 16 vCPUs (AMD EPYC).", "r²SCAN+rVV10 single point of a slab in our DFT code, 3 runs (12 to 25 atoms): 12 to 43 s each on 16 vCPUs (AMD EPYC).", "HSE06 band edges of PbI₂, at listed points and over the zone, in our DFT code (6 atoms): 19 s on 16 vCPUs (Intel Xeon).", "HSE06 band edges of PbI₂ over the zone, without and with spin–orbit coupling, each started from r²SCAN, in our DFT code (6 atoms): 486 s on 16 vCPUs (Intel Xeon)."]}